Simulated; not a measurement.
{"series": "Adsorption of compounds of Mo on bare monoclinic HfO₂(-111), beyond DFT", "what_changes": "the ligands", "about": "These values are gathered from the members' own records, and the series may have further members that aren't given here. A pair of members is compared in the methods that have both. The methods disagree on it if two put it in opposite orders, each by more than any stated margin, and it's otherwise too close to tell if one is within that margin. Signs are counted likewise. A percentage is null where the mean size is within the margin. Agreement between methods doesn't show that they're right.", "quantities": [{"quantity": "adsorption energy, in eV", "methods_and_checks": ["Plane-wave PAW DFT, with one adsorbate in a periodic slab's cell. A learned potential proposed the poses, r²SCAN+rVV10 relaxed the best, and the other functionals took its lowest structure, which they relaxed again on metals and left as it was elsewhere, so another form may be lower in them. Each value is for the lowest structure found in which the adsorbate stays whole, counted from the clean slab and the free adsorbate, and is negative for binding. A member that reacted in every start, or in effect in its lowest structure, is missing. Reactions weren't searched for and no barrier was calculated, so a member with no remark on a lower product may be only metastable too. Members can also differ in their cell, as each one's coverage shows, and unlike surfaces in their slab's thickness and in how fully they're ended. The methods beyond DFT are single points on r²SCAN+rVV10's structures. The RPA takes the whole slab and PBEsol's orbitals, and rSE adds renormalised single excitations. A CCSD(T)-corrected value is RPA+rSE's on the slab, or failing that r²SCAN+rVV10's, plus CCSD(T)'s difference from it on a capped cluster."], "members": [{"member": "MoO2Cl2", "note": "0.8 per nm²; Mo bonded to the surface's O at 1.86 Å; in r²SCAN+rVV10 its class is unchecked against measurements; in RPA+rSE its class is unchecked against measurements", "RPA+rSE": -3.25, "RPA": -2.79, "r²SCAN+rVV10": -3.07, "rev-vdW-DF2": -2.51, "RPBE-D3": -2.04, "HSE06-D3": -3.12, "ωB97M-V": -3.1}, {"member": "MoOCl4", "note": "0.8 per nm²; Mo bonded to the surface's O at 1.84 Å; in r²SCAN+rVV10 its class is unchecked against measurements; in RPA+rSE its class is unchecked against measurements", "RPA+rSE": -3.13, "RPA": -2.96, "r²SCAN+rVV10": -3.11, "rev-vdW-DF2": -2.63, "RPBE-D3": -2.65, "HSE06-D3": -3.43, "ωB97M-V": -3.29}, {"member": "MoF6", "note": "0.8 per nm²; Mo bonded to the surface's O at 1.84 Å; the search also met a lower product of a reaction, at -3.42 eV in r²SCAN+rVV10; in r²SCAN+rVV10 its class is unchecked against measurements; in RPA+rSE its class is unchecked against measurements", "RPA+rSE": -2.37, "RPA": -2.5, "r²SCAN+rVV10": -2.81, "rev-vdW-DF2": -2.1, "RPBE-D3": -1.64, "HSE06-D3": -2.67, "ωB97M-V": -2.73}, {"member": "Mo(CO)6", "note": "0.8 per nm²; O bonded to the surface's Hf at 2.19 Å; in r²SCAN+rVV10 its class is unchecked against measurements; in RPA+rSE its class is unchecked against measurements", "RPA+rSE": -1.33, "RPA": -1.03, "r²SCAN+rVV10": -1.53, "rev-vdW-DF2": -1.05, "RPBE-D3": -0.64, "HSE06-D3": -1.61, "ωB97M-V": -1.34}], "agreement": {"margin": 0.05, "all methods": {"on_each_member's_sign": {"agree": 4, "disagree": 0}, "on_each_pair's_order": {"agree": 5, "disagree": 1}}, "RPA against RPA+rSE": {"on_each_member's_sign": {"agree": 4, "disagree": 0}, "on_each_pair's_order": {"agree": 5, "disagree": 1}, "mean_difference": 0.2, "mean_absolute_difference_as_percent_of_the_mean_size": 10.5, "mean_absolute_difference_in_changes_between_members_as_percent_of_their_mean_size": 29.1}, "r²SCAN+rVV10 against RPA+rSE": {"on_each_member's_sign": {"agree": 4, "disagree": 0}, "on_each_pair's_order": {"agree": 5, "disagree": 0, "too_close_to_tell": 1}, "mean_difference": -0.11, "mean_absolute_difference_as_percent_of_the_mean_size": 8.3, "mean_absolute_difference_in_changes_between_members_as_percent_of_their_mean_size": 31.9}, "rev-vdW-DF2 against RPA+rSE": {"on_each_member's_sign": {"agree": 4, "disagree": 0}, "on_each_pair's_order": {"agree": 5, "disagree": 1}, "mean_difference": 0.448, "mean_absolute_difference_as_percent_of_the_mean_size": 17.8, "mean_absolute_difference_in_changes_between_members_as_percent_of_their_mean_size": 25.0}, "RPBE-D3 against RPA+rSE": {"on_each_member's_sign": {"agree": 4, "disagree": 0}, "on_each_pair's_order": {"agree": 5, "disagree": 1}, "mean_difference": 0.778, "mean_absolute_difference_as_percent_of_the_mean_size": 30.9, "mean_absolute_difference_in_changes_between_members_as_percent_of_their_mean_size": 34.2}, "HSE06-D3 against RPA+rSE": {"on_each_member's_sign": {"agree": 4, "disagree": 0}, "on_each_pair's_order": {"agree": 5, "disagree": 1}, "mean_difference": -0.188, "mean_absolute_difference_as_percent_of_the_mean_size": 10.0, "mean_absolute_difference_in_changes_between_members_as_percent_of_their_mean_size": 20.1}, "ωB97M-V against RPA+rSE": {"on_each_member's_sign": {"agree": 4, "disagree": 0}, "on_each_pair's_order": {"agree": 5, "disagree": 1}, "mean_difference": -0.095, "mean_absolute_difference_as_percent_of_the_mean_size": 6.7, "mean_absolute_difference_in_changes_between_members_as_percent_of_their_mean_size": 25.8}}}]}